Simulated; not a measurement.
{"material": "Fd-3m MgAl₂O₄(111) on P3₁21 GeO₂(10-10)", "family": "junctions of semiconductors and insulators", "design": {"substrate": "GeO2 P3_121", "film": "MgAl2O4", "fit": 1}, "method": "One abrupt interface between two stoichiometric slabs in vacuum, at 0 K, with the film strained to the substrate. Indices are on the axes of each space group's standard setting. Each crystal was relaxed beforehand in r²SCAN+rVV10 in VASP. The learned potential PET-MAD ranked its faces and endings, and with D3 chose the arrangement, and but for magnetic metals and some other magnets set the film's thinning and inner displacements and each slab's far face, which DFT holds as they are. r²SCAN+rVV10 in our DFT code (PAW, 480 eV, dipole correction) relaxed up to 6 Å on each side of the interface, and the same atoms of each slab alone, for up to three pairs of endings. The values are those of the pair whose joined cell has the lowest energy in that DFT, once their unlike far faces are allowed for. The joined cells have the same atoms, and what one far face costs more than another is taken from single points of the same method, on slabs as wide as one repeat of the ending, which have those far faces, as the potential relaxed them, under the same top. Band edges are those of the unstrained bulk crystals in HSE06, plus any spin–orbit shift, lined up by the atoms' potentials in each slab's middle, and followed to the interface along any field there. The spin–orbit shifts of GeO₂ are from r²SCAN in VASP.", "check_against_measurements": {"summary": "The valence offsets were compared with published measurements on 103 pairs, whatever face was measured, and the conduction offsets on 40, many of them derived from measured gaps. They were 0.91 and 0.93 eV off (root mean square). Half of the valence offsets were within 0.38 eV, but 19 missed by over 1 eV, and the worst by 3.9 eV. Sorted afterwards, those with a face that is said to be made neutral by a partly filled plane, or with a warning of a field, did no better than predicting no change, and those with a gap of over 6 eV were about 1.2 eV off. The work and the dipole are unchecked. About a fifth of the library was added after this comparison: most of its magnets, ordered alloys and semimetals, every crystal of over 24 atoms, and those with Pr, Nd or a noble gas.", "properties": {"valence offset": {"bar": "missed, with a mean error in a change of 0.92 eV, against a bar of 0.35 and 1.76 for predicting no change", "least_change_taken_as_resolved": "0.95 eV"}, "conduction offset": {"bar": "missed, with a mean error in a change of 0.70 eV, against a bar of 0.35 and 1.42 for predicting no change", "least_change_taken_as_resolved": "0.95 eV"}}}, "known_limit": "Our DFT code often warns that a k-mesh, which is shifted off Γ, lacks the crystal's symmetry. For 107 bulk crystals with that warning, the HSE06 gaps were within 0.1 eV of VASP's. Its effect on the slabs is untested.", "warnings": ["Nothing tests how far the two crystals would react in time, or whether this interface could be grown. Other faces, endings or oxygen contents can give very different values."], "caution": "Some of these results are doubtful; see the notes after them.", "substrate": {"formula": "GeO2", "space_group": "P3_121", "lattice_lengths_A": [4.927, 4.927, 5.651], "face": "(10-10)", "cells_in_the_ending": 1, "outer_planes_before_relaxing": "O, Ge at 0.4 Å, O at 0.7 Å, O at 1.7 Å", "on_the_relaxed_bare_face": "each element's outermost atom lies at a depth of 0.0 Å for O and 0.9 Å for Ge", "hse06_gap_eV": 5.43, "r2scan_rvv10_gap_without_spin_orbit_coupling_eV": 4.14, "spin_orbit_coupling_included": true, "bare_ionisation_energy_eV": 9.72, "bare_electron_affinity_eV": 4.29}, "film": {"formula": "MgAl2O4", "space_group": "Fd-3m", "lattice_lengths_A": [8.062, 8.062, 8.062], "face": "(111)", "cells_in_the_ending": 2, "outer_planes_before_relaxing": "Al, Mg₂ at 0.6 Å, O₈ at 1.3 Å, Al₆ at 2.3 Å", "on_the_relaxed_bare_face": "each element's outermost atom lies at a depth of 0.0 Å for Al, 0.3 Å for Mg and 0.6 Å for O", "note": "The lattice lengths are the unstrained crystal's, and the bare levels the strained film's.", "hse06_gap_eV": 7.27, "r2scan_rvv10_gap_without_spin_orbit_coupling_eV": 6.22, "spin_orbit_coupling_included": false, "bare_ionisation_energy_eV": null, "bare_electron_affinity_eV": null}, "fit": "2 cells of MgAl₂O₄(111) on 2 of GeO₂(10-10), with [1-10] along [0001], in 55.7 Å² and 202 atoms; the film is strained by −0.2% and −0.9% in the plane and +0.3% along its normal", "values": {"valence_offset_eV": 0.1, "conduction_offset_eV": 1.94, "work_of_separation_J_per_m2": null, "shortest_distance_across_A": 1.78, "interface_dipole_eV": null, "alignment": "between types I and II, as the two valence edges are nearly level"}, "standard_errors": {"valence_offset_eV": 0.13, "conduction_offset_eV": 0.13, "interface_dipole_eV": null}, "definitions": {"valence_offset_eV": "The film's valence edge less the substrate's.", "conduction_offset_eV": "The film's conduction edge less the substrate's.", "work_of_separation_J_per_m2": "The energy to part the interface into two relaxed slabs, with the film still strained.", "shortest_distance_across_A": "The shortest distance between an atom of the substrate and one of the film.", "interface_dipole_eV": "How far joining raises the film's levels against the substrate's, from where a common vacuum level puts them.", "standard_errors": "Rough allowances for tied endings, a field in a slab, charge in r²SCAN's bands or a semimetal's gap on the k-mesh. They aren't statistical, and leave out the method's own error."}, "search": ["GeO₂ ends, before relaxing and in one cell of its face, in O, Ge at 0.4 Å, O at 0.7 Å, O at 1.7 Å", "MgAl₂O₄(111) is made neutral by a partly filled outer plane, and ends, before relaxing and in 2 cells of its face, in Al, Mg₂ at 0.6 Å, O₈ at 1.3 Å, Al₆ at 2.3 Å"], "other_endings": null, "bonding": "shortest distance across 1.78 Å (Al–O, the film's atom first); contacts within 1.17 times their covalent radii and 0.7 Å of both atoms' shortest: Al–O 3.6 per nm² at 1.78–1.94 Å, O–Ge 7.2 per nm² at 1.80–2.06 Å, Mg–O 5.4 per nm² at 1.93–2.01 Å", "structure": {"cell_A": [[0.0, 5.651, 0.0], [-9.855, 0.0, 0.0], [0.0, 0.0, 53.76]], "symbols": "O O Ge Ge O O O Ge O O O Ge Ge O O O Ge O O O Ge Ge O O O Ge O O O Ge Ge O O O Ge O O O Ge Ge O O O Ge O O O Ge Ge O O O Ge O O O Ge Ge O O O Ge O O O Ge Ge O O O Ge O O O Ge Ge O O O Ge O O O Ge Ge O O O Ge O Al Mg Mg O O O O O O O O Al Al Al Al Al Al O O O O O O O O Mg Mg Al Al Mg Mg O O O O O O O O Al Al Al Al Al Al O O O O O O O O Mg Mg Al Al Mg Mg O O O O O O O O Al Al Al Al Al Al O O O O O O O O Mg Mg Al Al Mg Mg O O O O O O O O Al Al Al Al Al Al O O O O O O O O Mg Mg Al", "substrate_atoms": 90, "positions_from_the_learned_potential_A": [[-3.64, 1.76, 7.31], [-3.05, 4.44, 7.72], [-1.57, 4.08, 8.45], [-3.81, 0.38, 8.19], [-0.53, 5.41, 8.57], [-1.14, 2.59, 9.15], [-3.1, 0.46, 9.87], [-2.22, 1.86, 10.36], [-3.2, 3.27, 10.73], [-1.17, 1.38, 11.67], [-0.55, 4.26, 12.03], [-3.83, 3.77, 12.28], [-1.36, 0.0, 12.73], [-3.02, 5.16, 12.96], [-3.63, 2.37, 13.32], [-0.74, 0.49, 14.28], [-4.66, 1.88, 14.63], [-0.74, 3.28, 14.99], [-3.63, 1.4, 15.95], [-3.02, 4.26, 16.31], [-1.36, 3.77, 16.54], [-3.83, 0.0, 17.0], [-0.56, 5.16, 17.23], [-1.17, 2.37, 17.58], [-3.2, 0.49, 18.55], [-2.2, 1.88, 18.9], [-3.2, 3.28, 19.25], [-1.17, 1.4, 20.22], [-0.56, 4.26, 20.57], [-3.83, 3.77, 20.81], [-1.36, 0.0, 21.26], [-3.02, 5.16, 21.5], [-3.63, 2.37, 21.85], [-0.71, 0.45, 22.82], [-4.66, 1.88, 23.18], [-0.66, 3.17, 23.66], [-3.61, 1.3, 24.46], [-2.86, 4.21, 24.71], [-1.27, 3.66, 25.2], [-3.82, 5.49, 25.36], [-0.46, 5.08, 25.83], [-1.28, 2.32, 26.39], [-3.22, 0.36, 27.01], [-2.63, 2.0, 27.45], [-3.72, 3.27, 27.16], [-8.57, 1.76, 7.31], [-7.98, 4.44, 7.72], [-6.49, 4.08, 8.45], [-8.73, 0.38, 8.19], [-5.45, 5.41, 8.57], [-6.06, 2.59, 9.15], [-8.03, 0.46, 9.87], [-7.14, 1.86, 10.36], [-8.13, 3.27, 10.73], [-6.1, 1.38, 11.67], [-5.48, 4.26, 12.03], [-8.76, 3.77, 12.28], [-6.29, 0.0, 12.73], [-7.95, 5.16, 12.96], [-8.56, 2.37, 13.32], [-5.66, 0.49, 14.28], [-9.59, 1.88, 14.63], [-5.66, 3.28, 14.99], [-8.56, 1.4, 15.95], [-7.95, 4.26, 16.31], [-6.29, 3.77, 16.54], [-8.75, 0.0, 17.0], [-5.49, 5.16, 17.23], [-6.1, 2.37, 17.58], [-8.13, 0.49, 18.55], [-7.13, 1.88, 18.9], [-8.13, 3.28, 19.25], [-6.1, 1.4, 20.22], [-5.49, 4.26, 20.57], [-8.75, 3.77, 20.81], [-6.29, 0.0, 21.26], [-7.95, 5.16, 21.5], [-8.56, 2.37, 21.85], [-5.65, 0.49, 22.81], [-9.54, 1.82, 23.16], [-5.56, 3.24, 23.75], [-8.51, 1.35, 24.46], [-7.71, 4.34, 24.75], [-6.27, 3.52, 25.35], [-8.64, 5.6, 25.47], [-5.35, 4.96, 26.02], [-6.16, 2.22, 26.42], [-8.29, 0.47, 27.11], [-8.82, 1.95, 28.05], [-8.69, 3.26, 27.0], [-2.49, 1.95, 46.45], [-5.86, 1.95, 46.07], [-0.7, 4.78, 46.02], [-6.6, 3.44, 45.36], [-4.0, 1.95, 45.64], [-6.6, 0.46, 45.36], [-1.74, 0.64, 45.64], [-8.91, 4.77, 45.33], [-1.74, 3.27, 45.65], [-9.07, 1.95, 45.34], [-4.1, 4.78, 45.33], [-3.36, 3.44, 44.35], [-0.71, 1.95, 44.33], [-3.36, 0.47, 44.35], [-8.17, 0.53, 44.46], [-5.81, 4.77, 44.49], [-8.17, 3.37, 44.46], [-2.47, 1.95, 43.56], [-7.37, 4.77, 43.38], [-4.81, 0.41, 43.22], [-7.63, 1.95, 43.23], [-4.81, 3.49, 43.22], [-9.83, 3.21, 43.23], [-2.61, 4.78, 43.27], [-9.83, 0.69, 43.22], [-5.82, 1.95, 42.64], [-0.8, 4.77, 42.59], [-9.04, 1.95, 42.05], [-4.15, 4.78, 42.02], [-2.48, 1.95, 41.54], [-7.41, 4.78, 41.49], [-3.4, 3.51, 40.8], [-0.67, 1.95, 40.8], [-3.4, 0.39, 40.8], [-8.33, 0.69, 40.8], [-5.6, 4.78, 40.8], [-8.33, 3.22, 40.8], [-5.78, 1.95, 40.67], [-0.85, 4.78, 40.67], [-0.03, 3.36, 39.69], [-7.42, 1.95, 39.7], [-0.03, 0.54, 39.7], [-4.95, 0.54, 39.69], [-2.49, 4.78, 39.7], [-4.96, 3.36, 39.7], [-9.06, 1.95, 38.72], [-4.13, 4.78, 38.72], [-1.58, 0.39, 38.59], [-4.31, 1.95, 38.59], [-1.58, 3.51, 38.59], [-6.51, 3.22, 38.59], [-9.24, 4.78, 38.59], [-6.51, 0.69, 38.59], [-2.5, 1.95, 37.94], [-7.42, 4.78, 37.94], [-5.78, 1.95, 37.36], [-0.85, 4.78, 37.36], [-9.06, 1.95, 36.78], [-4.13, 4.78, 36.78], [-0.12, 3.51, 36.13], [-7.24, 1.95, 36.13], [-0.12, 0.39, 36.13], [-5.05, 0.69, 36.13], [-2.31, 4.78, 36.13], [-5.04, 3.22, 36.13], [-2.49, 1.95, 36.0], [-7.42, 4.78, 36.0], [-6.6, 3.36, 35.02], [-4.13, 1.95, 35.03], [-6.6, 0.54, 35.03], [-1.67, 0.54, 35.02], [-9.06, 4.78, 35.03], [-1.67, 3.36, 35.03], [-5.77, 1.95, 34.05], [-0.85, 4.78, 34.05], [-8.15, 0.39, 33.92], [-1.03, 1.95, 33.92], [-8.15, 3.51, 33.92], [-3.22, 3.22, 33.92], [-5.96, 4.78, 33.92], [-3.22, 0.69, 33.92], [-9.06, 1.95, 33.28], [-4.15, 4.78, 33.28], [-2.49, 1.94, 32.68], [-7.42, 4.78, 32.72], [-5.76, 1.96, 32.09], [-0.88, 4.77, 32.07], [-6.71, 3.52, 31.52], [-3.94, 1.94, 31.42], [-6.69, 0.39, 31.49], [-1.76, 0.71, 31.41], [-8.9, 4.79, 31.54], [-1.79, 3.19, 31.45], [-9.07, 1.92, 31.36], [-4.2, 4.81, 31.36], [-3.37, 3.41, 30.41], [-0.82, 1.97, 30.34], [-3.33, 0.49, 30.35], [-8.22, 0.53, 30.43], [-5.86, 4.79, 30.32], [-8.24, 3.37, 30.45], [-2.46, 1.91, 29.24], [-7.53, 4.77, 29.45], [-4.9, 0.4, 29.16], [-7.5, 1.94, 29.33], [-4.96, 3.51, 29.34], [-9.78, 3.24, 29.37], [-2.69, 4.74, 29.35], [-9.77, 0.74, 29.17], [-5.76, 2.02, 28.29], [-9.28, 4.71, 28.16], [-4.05, 4.7, 28.18]], "relaxed_positions_A": [[-3.64, 1.76, 7.31], [-3.05, 4.44, 7.72], [-1.57, 4.08, 8.45], [-3.81, 0.38, 8.19], [-0.53, 5.41, 8.57], [-1.14, 2.59, 9.15], [-3.1, 0.46, 9.87], [-2.22, 1.86, 10.36], [-3.2, 3.27, 10.73], [-1.17, 1.38, 11.67], [-0.55, 4.26, 12.03], [-3.83, 3.77, 12.28], [-1.36, 0.0, 12.73], [-3.02, 5.16, 12.96], [-3.63, 2.37, 13.32], [-0.74, 0.49, 14.28], [-4.66, 1.88, 14.63], [-0.74, 3.28, 14.99], [-3.63, 1.4, 15.95], [-3.02, 4.26, 16.31], [-1.36, 3.77, 16.54], [-3.83, 0.0, 17.0], [-0.56, 5.16, 17.23], [-1.17, 2.37, 17.58], [-3.2, 0.49, 18.55], [-2.2, 1.88, 18.9], [-3.2, 3.28, 19.25], [-1.17, 1.4, 20.22], [-0.56, 4.26, 20.57], [-3.83, 3.77, 20.81], [-1.36, 0.0, 21.26], [-3.02, 5.16, 21.5], [-3.63, 2.37, 21.85], [-0.7, 0.45, 22.81], [-4.65, 1.89, 23.18], [-0.67, 3.17, 23.65], [-3.6, 1.3, 24.45], [-2.86, 4.24, 24.66], [-1.29, 3.66, 25.18], [-3.83, 5.5, 25.36], [-0.48, 5.09, 25.79], [-1.29, 2.3, 26.36], [-3.25, 0.39, 27.0], [-2.64, 2.03, 27.44], [-3.66, 3.35, 27.11], [-8.57, 1.76, 7.31], [-7.98, 4.44, 7.72], [-6.49, 4.08, 8.45], [-8.73, 0.38, 8.19], [-5.45, 5.41, 8.57], [-6.06, 2.59, 9.15], [-8.03, 0.46, 9.87], [-7.14, 1.86, 10.36], [-8.13, 3.27, 10.73], [-6.1, 1.38, 11.67], [-5.48, 4.26, 12.03], [-8.76, 3.77, 12.28], [-6.29, 0.0, 12.73], [-7.95, 5.16, 12.96], [-8.56, 2.37, 13.32], [-5.66, 0.49, 14.28], [-9.59, 1.88, 14.63], [-5.66, 3.28, 14.99], [-8.56, 1.4, 15.95], [-7.95, 4.26, 16.31], [-6.29, 3.77, 16.54], [-8.75, 0.0, 17.0], [-5.49, 5.16, 17.23], [-6.1, 2.37, 17.58], [-8.13, 0.49, 18.55], [-7.13, 1.88, 18.9], [-8.13, 3.28, 19.25], [-6.1, 1.4, 20.22], [-5.49, 4.26, 20.57], [-8.75, 3.77, 20.81], [-6.29, 0.0, 21.26], [-7.95, 5.16, 21.5], [-8.56, 2.37, 21.85], [-5.64, 0.49, 22.8], [-9.54, 1.82, 23.17], [-5.59, 3.23, 23.72], [-8.49, 1.34, 24.45], [-7.74, 4.33, 24.73], [-6.29, 3.52, 25.34], [-8.65, 5.59, 25.47], [-5.38, 4.98, 25.96], [-6.13, 2.24, 26.41], [-8.3, 0.47, 27.09], [-8.84, 1.95, 28.05], [-8.7, 3.26, 26.98], [-2.49, 1.95, 46.46], [-5.86, 1.95, 46.08], [-0.7, 4.78, 46.03], [-6.6, 3.43, 45.37], [-4.0, 1.95, 45.65], [-6.6, 0.46, 45.37], [-1.74, 0.64, 45.65], [-8.91, 4.77, 45.34], [-1.74, 3.26, 45.66], [-9.07, 1.95, 45.34], [-4.1, 4.78, 45.34], [-3.36, 3.43, 44.36], [-0.71, 1.95, 44.34], [-3.36, 0.47, 44.36], [-8.17, 0.53, 44.47], [-5.81, 4.77, 44.49], [-8.17, 3.37, 44.47], [-2.47, 1.95, 43.57], [-7.37, 4.77, 43.39], [-4.81, 0.41, 43.23], [-7.63, 1.95, 43.24], [-4.81, 3.49, 43.23], [-9.83, 3.2, 43.23], [-2.61, 4.78, 43.28], [-9.83, 0.69, 43.23], [-5.82, 1.95, 42.65], [-0.8, 4.77, 42.6], [-9.05, 1.95, 42.05], [-4.15, 4.78, 42.03], [-2.48, 1.95, 41.55], [-7.41, 4.77, 41.5], [-3.4, 3.51, 40.81], [-0.67, 1.95, 40.81], [-3.4, 0.39, 40.81], [-8.33, 0.68, 40.81], [-5.6, 4.78, 40.81], [-8.33, 3.22, 40.81], [-5.78, 1.95, 40.68], [-0.85, 4.77, 40.68], [-0.03, 3.36, 39.7], [-7.42, 1.95, 39.7], [-0.03, 0.54, 39.7], [-4.95, 0.54, 39.7], [-2.49, 4.77, 39.7], [-4.96, 3.36, 39.7], [-9.06, 1.95, 38.73], [-4.13, 4.78, 38.73], [-1.58, 0.39, 38.6], [-4.31, 1.95, 38.6], [-1.58, 3.51, 38.6], [-6.51, 3.21, 38.6], [-9.24, 4.78, 38.6], [-6.51, 0.68, 38.6], [-2.5, 1.95, 37.94], [-7.42, 4.77, 37.94], [-5.78, 1.95, 37.37], [-0.85, 4.78, 37.37], [-9.06, 1.95, 36.79], [-4.13, 4.78, 36.79], [-0.12, 3.51, 36.14], [-7.24, 1.95, 36.14], [-0.12, 0.39, 36.14], [-5.05, 0.68, 36.14], [-2.31, 4.78, 36.14], [-5.04, 3.22, 36.14], [-2.5, 1.95, 36.01], [-7.42, 4.77, 36.01], [-6.6, 3.36, 35.03], [-4.13, 1.95, 35.03], [-6.6, 0.54, 35.03], [-1.67, 0.54, 35.03], [-9.06, 4.77, 35.03], [-1.67, 3.36, 35.03], [-5.77, 1.95, 34.06], [-0.85, 4.78, 34.06], [-8.15, 0.39, 33.93], [-1.03, 1.95, 33.93], [-8.15, 3.51, 33.93], [-3.22, 3.21, 33.93], [-5.96, 4.78, 33.93], [-3.22, 0.68, 33.93], [-9.07, 1.95, 33.3], [-4.15, 4.78, 33.29], [-2.49, 1.94, 32.7], [-7.42, 4.78, 32.73], [-5.76, 1.95, 32.11], [-0.88, 4.77, 32.09], [-6.71, 3.51, 31.51], [-3.94, 1.94, 31.41], [-6.69, 0.39, 31.49], [-1.76, 0.71, 31.41], [-8.91, 4.79, 31.54], [-1.79, 3.19, 31.45], [-9.07, 1.92, 31.36], [-4.2, 4.81, 31.36], [-3.36, 3.41, 30.41], [-0.83, 1.97, 30.34], [-3.33, 0.49, 30.36], [-8.22, 0.53, 30.44], [-5.86, 4.78, 30.32], [-8.24, 3.37, 30.46], [-2.47, 1.92, 29.23], [-7.53, 4.77, 29.44], [-4.91, 0.4, 29.17], [-7.51, 1.94, 29.32], [-4.95, 3.51, 29.32], [-9.78, 3.23, 29.36], [-2.68, 4.75, 29.35], [-9.78, 0.74, 29.17], [-5.79, 2.01, 28.3], [-9.26, 4.71, 28.17], [-4.04, 4.72, 28.19]], "largest_force_eV_per_A": 0.029}, "notes_on_the_results": {"warnings": ["The slab of GeO₂ carries a field, by which its levels are put 0.59 eV higher at the interface than in its middle. The values are less sure for that.", "Alone, the slab of GeO₂ has states deep in its gap, as a face that isn't fully reconstructed does. Its bare levels, the dipole and the work may therefore be far from a real surface's, and so may the line-up where the crystals hardly bond.", "The slab of MgAl₂O₄ carries a field, by which its levels are put 0.62 eV lower at the interface than in its middle. The values are less sure for that.", "Alone, the slab of MgAl₂O₄ has states deep in its gap, as a face that isn't fully reconstructed does. Its bare levels, the dipole and the work may therefore be far from a real surface's, and so may the line-up where the crystals hardly bond.", "The joined cell has rearranged, moving an atom of Ge in GeO₂ by 1.8 Å and an atom of Mg in MgAl₂O₄ by 1.5 Å, and another search could end elsewhere.", "The crystals have begun to react or mix, and the values include that. These atoms have lost at least half of their shortest bonds to their own crystal, and are bonded to the other: 1 O of GeO₂ (from Ge to Mg).", "Alone, the slab of GeO₂ has rearranged, moving an atom of Ge by 1.6 Å. Its bare levels are that slab's, and the work is measured against it.", "The comparison with measurements ranked the pairs of endings by their works of separation less the learned potential's costs of cutting their faces, and wasn't repeated with this ranking."], "why_null": "Values of other_endings, bare_ionisation_energy_eV, bare_electron_affinity_eV, work_of_separation_J_per_m2 and interface_dipole_eV that aren't known to be sound are left out."}, "run_times": ["structure search with the learned potential PET-MAD and D3 (202 atoms): 911 s on 16 vCPUs (AMD EPYC).", "r²SCAN+rVV10 potentials and edges of a bulk crystal in our DFT code, 2 runs (9 to 14 atoms): 4 s each on 16 vCPUs (AMD EPYC).", "HSE06 band edges of a bulk crystal in our DFT code, 2 runs (9 to 14 atoms): 9 to 11 s each on 16 vCPUs (AMD EPYC, Intel Xeon).", "r²SCAN+rVV10 relaxation of a slab in our DFT code, 5 runs (90 to 202 atoms): 34 to 1,560 s each on 16 vCPUs (AMD EPYC, Intel Xeon).", "r²SCAN+rVV10 single point of a slab in our DFT code, 5 runs (90 to 202 atoms): 33 to 257 s each on 16 vCPUs (AMD EPYC, Intel Xeon).", "r²SCAN+rVV10 single points of two or three slabs that differ in their far faces, for the ranking, in our DFT code (45 to 54 atoms): 182 s on 16 vCPUs (Intel Xeon).", "HSE06 band edges of GeO₂, at listed points and over the zone, in our DFT code (9 atoms): 12 s on 16 vCPUs (Intel Xeon).", "HSE06 band edges of MgAl₂O₄, at listed points and over the zone, in our DFT code (14 atoms): 17 s on 16 vCPUs (AMD EPYC)."]}